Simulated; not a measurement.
{"formula": "Li4CdGe2S7", "space_group": "Cc", "property": "effective masses", "method": {"name": "r²SCAN without spin–orbit coupling or phonons, as the bare bands' conductivity masses, averaged over each edge's carriers at 300 K", "program": "The DFT code and BoltzTraP2 26.3.1", "known_error": "In our tests against HSE06 with spin–orbit coupling, r²SCAN's mean masses were 8% off for the electrons of 12 semiconductors and 13% off for the holes of nine, which were mostly too light."}, "notes": ["A carrier's mass is the harmonic mean over directions.", "The distance to the next band is the least at one k-point, among the states within 0.1 eV of the edge.", "A density-of-states mass gives the effective density of states at 300 K, and can lie under the conductivity mass where a band isn't parabolic.", "The remaining notes are on the crystal's structure and ground state.", "The gap in r²SCAN is typically 20 to 30% too narrow, by our tests."], "values": {"electron_mass_mₑ": 0.75, "electron_masses_by_direction_mₑ": {"at 19° from the normal to the bc plane": 0.62, "along b": 0.75, "at 19° from c": 0.94}, "electron_density_of_states_mass_mₑ": 0.67, "effective_density_of_conduction_states_at_300_K_per_cm3": 1.4e+19, "conduction_bottom_at": "Γ", "distance_to_the_next_conduction_band_eV": 0.11, "hole_mass_mₑ": 1.8, "hole_masses_by_direction_mₑ": {"at 5° from [101]": 0.79, "at 23° from c": 3.8, "along b": 6.4}, "hole_density_of_states_mass_mₑ": 2.3, "effective_density_of_valence_states_at_300_K_per_cm3": 8.5e+19, "valence_top_at": "Γ", "distance_to_the_next_valence_band_eV": 0.01}, "structure": {"cell": {"a": 16.944, "b": 6.794, "c": 10.199, "beta": 93.68}, "sites": [["Li", "4a", 0, 0.1614, 0], ["Li", "4a", 0.0634, 0.3146, 0.3589], ["Li", "4a", 0.2092, 0.3282, 0.0758], ["Li", "4a", 0.3535, 0.3275, 0.777], ["Cd", "4a", 0.2806, 0.1383, 0.4223], ["Ge", "4a", 0.1373, 0.165, 0.7017], ["Ge", "4a", 0.4266, 0.1763, 0.1333], ["S", "4a", 0.0334, 0.33, 0.7856], ["S", "4a", 0.106, 0.1422, 0.1687], ["S", "4a", 0.1706, 0.3323, 0.5272], ["S", "4a", 0.233, 0.2048, 0.8591], ["S", "4a", 0.3279, 0.3265, 0.2246], ["S", "4a", 0.3981, 0.1365, 0.5932], ["S", "4a", 0.4536, 0.3331, 0.9564]], "relaxed_in": "r²SCAN", "starting_structure": "a guess, made by putting other elements into another crystal's structure, and relaxing or resizing it with learned potentials"}, "ground_state": {"method": "r²SCAN", "program": "dft", "energy_above_hull_meV_per_atom": 0, "magnetic_order": "none"}, "run_times": {"this_property": ["r²SCAN single point with band energies, 6 runs (28 atoms, 24 k-points): from 11 s (bands at 32 k-points) to 5.3 min (bands at 320 k-points) on 16 vCPUs, summing to 8.3 min.", "BoltzTraP2, band interpolation and Boltzmann transport (28 atoms, 11 bands, 546 irreducible k-points): 16 s on 4 vCPUs (AMD EPYC).", "Together these used 2.2 vCPU-hours."]}}